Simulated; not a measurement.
{"material": "P-43m Cu₃VS₄(100) on I4₁/amd TiO₂(112)", "family": "junctions of semiconductors and insulators", "design": {"substrate": "TiO2 I4_1/amd", "film": "Cu3VS4", "fit": 1}, "method": "One abrupt interface between two stoichiometric slabs in vacuum, at 0 K, with the film strained to the substrate. Indices are on the axes of each space group's standard setting. Each crystal was relaxed beforehand in r²SCAN+rVV10 in VASP. The learned potential PET-MAD ranked its faces and endings, and with D3 chose the arrangement, and but for magnetic metals and some other magnets set the film's thinning and inner displacements and each slab's far face, which DFT holds as they are. r²SCAN+rVV10 in our DFT code (PAW, 480 eV, dipole correction) relaxed up to 6 Å on each side of the interface, and the same atoms of each slab alone, for up to three pairs of endings. The values are those of the pair with the highest work of separation less the cost of its two cuts, which is the potential's less what the bare slabs gain in DFT. That pair's bare film is then compared, by its shape, with a table, made once beforehand, of the substrates that this library's calculations relaxed for the same cut of its face. Here the most like of them lies clearly above the lowest in a cell that tiles this one, of those with no more paired anions. So the film is also started from that lowest slab, strained to fit, and relaxed and run in the same way as the search's. It ends 0.25 J/m² lower, so the work of separation, the film's bare levels and the dipole are that film's. The field that carries the film's band edges to the interface in the joined cell is still fitted with the search's own film. Band edges are those of the unstrained bulk crystals in HSE06, plus any spin–orbit shift, lined up by the atoms' potentials in each slab's middle, and followed to the interface along any field there. The spin–orbit shifts of Cu₃VS₄ are from r²SCAN in VASP.", "check_against_measurements": {"summary": "The valence offsets were compared with published measurements on 103 pairs, whatever face was measured, and the conduction offsets on 40, many of them derived from measured gaps. They were 0.91 and 0.93 eV off (root mean square). Half of the valence offsets were within 0.38 eV, but 19 missed by over 1 eV, and the worst by 3.9 eV. Sorted afterwards, those with a face that is said to be made neutral by a partly filled plane, or with a warning of a field, did no better than predicting no change, and those with a gap of over 6 eV were about 1.2 eV off. The work and the dipole are unchecked. About a fifth of the library was added after this comparison: most of its magnets, ordered alloys and semimetals, every crystal of over 24 atoms, and those with Pr, Nd or a noble gas.", "properties": {"valence offset": {"bar": "missed, with a mean error in a change of 0.92 eV, against a bar of 0.35 and 1.76 for predicting no change", "least_change_taken_as_resolved": "0.95 eV"}, "conduction offset": {"bar": "missed, with a mean error in a change of 0.70 eV, against a bar of 0.35 and 1.42 for predicting no change", "least_change_taken_as_resolved": "0.95 eV"}}}, "known_limit": "Our DFT code often warns that a k-mesh, which is shifted off Γ, lacks the crystal's symmetry. For 107 bulk crystals with that warning, the HSE06 gaps were within 0.1 eV of VASP's. Its effect on the slabs is untested.", "warnings": ["Nothing tests how far the two crystals would react in time, or whether this interface could be grown. Other faces, endings or oxygen contents can give very different values."], "caution": "Some of these results are doubtful; see the notes after them.", "substrate": {"formula": "TiO2", "space_group": "I4_1/amd", "lattice_lengths_A": [3.785, 3.785, 9.516], "face": "(112)", "cells_in_the_ending": 1, "outer_planes_before_relaxing": "O₂, Ti₂ at 1.0 Å, O₂ at 1.9 Å, O₂ at 2.3 Å", "on_the_relaxed_bare_face": "each element's outermost atom lies at a depth of 0.0 Å for O and 1.0 Å for Ti", "hse06_gap_eV": 3.59, "r2scan_rvv10_gap_without_spin_orbit_coupling_eV": 2.48, "spin_orbit_coupling_included": false, "bare_ionisation_energy_eV": 8.77, "bare_electron_affinity_eV": 5.17}, "film": {"formula": "Cu3VS4", "space_group": "P-43m", "lattice_lengths_A": [5.342, 5.342, 5.342], "face": "(100)", "cells_in_the_ending": 2, "outer_planes_before_relaxing": "Cu, S₄ at 1.4 Å, Cu₄V₂ at 2.7 Å", "on_the_relaxed_bare_face": "each element's outermost atom lies at a depth of 0.0 Å for S, 1.1 Å for Cu and 1.2 Å for V", "note": "The lattice lengths are the unstrained crystal's, and the bare levels the strained film's.", "hse06_gap_eV": 2.0, "r2scan_rvv10_gap_without_spin_orbit_coupling_eV": 1.19, "spin_orbit_coupling_included": true, "bare_ionisation_energy_eV": 6.41, "bare_electron_affinity_eV": 4.41}, "fit": "2 cells of Cu₃VS₄(100) on 2 of TiO₂(112), with [011] along [3-1-1], in 58.5 Å² and 176 atoms; the film is strained by +2.2% and +0.2% in the plane and −0.4% along its normal", "values": {"valence_offset_eV": null, "conduction_offset_eV": null, "work_of_separation_J_per_m2": 0.4, "shortest_distance_across_A": 1.87, "interface_dipole_eV": null, "alignment": null}, "standard_errors": {"valence_offset_eV": null, "conduction_offset_eV": null, "interface_dipole_eV": null}, "definitions": {"valence_offset_eV": "The film's valence edge less the substrate's.", "conduction_offset_eV": "The film's conduction edge less the substrate's.", "work_of_separation_J_per_m2": "The energy to part the interface into two relaxed slabs, with the film still strained.", "shortest_distance_across_A": "The shortest distance between an atom of the substrate and one of the film.", "interface_dipole_eV": "How far joining raises the film's levels against the substrate's, from where a common vacuum level puts them.", "standard_errors": "Rough allowances for tied endings, a field in a slab, charge in r²SCAN's bands or a semimetal's gap on the k-mesh. They aren't statistical, and leave out the method's own error."}, "search": ["the learned potential PET-MAD, with D3's dispersion, relaxed 32 placings, and has a work of separation of 0.70 J/m² for this one, against its own bare slabs", "TiO₂ ends, before relaxing and in one cell of its face, in O₂, Ti₂ at 1.0 Å, O₂ at 1.9 Å, O₂ at 2.3 Å", "Cu₃VS₄(100) is made neutral by a partly filled outer plane, and ends, before relaxing and in 2 cells of its face, in Cu, S₄ at 1.4 Å, Cu₄V₂ at 2.7 Å"], "other_endings": [], "bonding": "shortest distance across 1.87 Å (Cu–O, the film's atom first); contacts within 1.17 times their covalent radii and 0.7 Å of both atoms' shortest: Cu–O 1.7 per nm² at 1.87 Å", "structure": {"cell_A": [[5.353, 5.459, 0.0], [-5.353, 5.459, 0.0], [0.0, 0.0, 60.48]], "symbols": "O O Ti Ti O O O O Ti Ti O O O O Ti Ti O O O O Ti Ti O O O O Ti Ti O O O O Ti Ti O O O O Ti Ti O O O O Ti Ti O O O O Ti Ti O O O O Ti Ti O O O O Ti Ti O O O O Ti Ti O O O O Ti Ti O O O O Ti Ti O O O O Ti Ti O O O O Ti Ti O O Cu S S S S Cu Cu V Cu Cu V S S S S Cu Cu S S S S Cu Cu V Cu Cu V S S S S Cu Cu S S S S Cu Cu V Cu Cu V S S S S Cu Cu S S S S Cu Cu V Cu Cu V S S S S Cu Cu S S S S Cu Cu V Cu Cu V S S S S Cu", "substrate_atoms": 96, "positions_from_the_learned_potential_A": [[4.09, 4.95, 7.68], [-0.08, 7.68, 7.68], [-1.13, 6.46, 8.66], [-0.22, 9.19, 8.66], [0.07, 0.15, 9.66], [-1.41, 8.34, 9.66], [1.33, 3.52, 9.92], [-2.67, 6.24, 9.92], [1.42, 5.18, 10.94], [-2.76, 7.91, 10.95], [2.69, 4.19, 11.91], [1.33, 1.46, 11.91], [-1.36, 7.58, 12.3], [0.02, 10.31, 12.29], [-1.34, 9.29, 13.26], [-0.0, 6.56, 13.26], [0.0, 8.29, 14.23], [-1.34, 5.56, 14.23], [-4.01, 6.25, 14.62], [2.68, 3.52, 14.62], [1.34, 2.52, 15.59], [2.68, 5.25, 15.59], [-2.68, 6.98, 16.56], [1.34, 4.25, 16.56], [4.01, 4.94, 16.95], [0.0, 7.67, 16.95], [-1.34, 6.67, 17.92], [0.0, 9.4, 17.92], [0.0, 5.67, 18.9], [-1.34, 8.4, 18.9], [1.34, 3.62, 19.28], [-2.68, 6.35, 19.28], [1.34, 5.35, 20.26], [-2.68, 8.08, 20.26], [2.7, 4.34, 21.23], [1.3, 1.61, 21.22], [-1.36, 7.72, 21.63], [0.01, 10.45, 21.62], [-1.27, 9.46, 22.57], [-0.06, 6.73, 22.58], [-0.03, 8.39, 23.62], [-1.28, 5.66, 23.64], [-4.03, 6.37, 23.84], [2.72, 3.63, 23.89], [1.53, 2.73, 24.84], [2.54, 5.53, 24.85], [-2.68, 7.05, 25.78], [1.24, 4.35, 25.73], [-1.26, 4.95, 7.68], [-0.08, 2.22, 7.68], [4.23, 6.46, 8.66], [-0.22, 3.73, 8.66], [0.07, 5.61, 9.66], [-1.41, 2.88, 9.66], [1.33, 8.97, 9.92], [2.68, 6.24, 9.92], [-3.93, 5.18, 10.94], [2.59, 7.91, 10.95], [-2.67, 4.19, 11.91], [1.33, 6.92, 11.91], [-1.36, 2.12, 12.3], [0.02, 4.85, 12.29], [-1.34, 3.83, 13.26], [-0.0, 1.1, 13.26], [-0.0, 2.83, 14.23], [4.01, 5.56, 14.23], [1.34, 6.25, 14.62], [-2.68, 3.52, 14.62], [1.34, 7.98, 15.59], [-2.68, 5.25, 15.59], [2.68, 6.98, 16.56], [-4.01, 4.25, 16.56], [-1.34, 4.94, 16.95], [-0.0, 2.21, 16.95], [4.01, 6.67, 17.92], [0.0, 3.94, 17.92], [-0.0, 0.21, 18.9], [-1.34, 2.94, 18.9], [1.34, 9.08, 19.28], [2.68, 6.35, 19.28], [-4.01, 5.35, 20.26], [2.68, 8.08, 20.26], [-2.64, 4.34, 21.22], [1.3, 7.07, 21.21], [-1.36, 2.26, 21.62], [0.01, 4.99, 21.61], [-1.27, 4.01, 22.57], [-0.07, 1.28, 22.56], [-0.03, 2.94, 23.61], [4.06, 5.67, 23.63], [1.35, 6.36, 23.83], [-2.66, 3.64, 23.84], [1.52, 8.24, 24.85], [-2.86, 5.49, 24.86], [2.67, 7.07, 25.79], [-4.02, 4.32, 25.79], [4.62, 5.97, 52.8], [0.56, 10.12, 51.64], [3.33, 7.29, 51.64], [0.53, 4.7, 51.66], [-1.98, 7.25, 51.66], [-0.77, 8.7, 50.38], [-3.4, 6.02, 50.38], [4.63, 5.97, 50.33], [-0.69, 3.25, 50.39], [1.94, 5.94, 50.38], [-0.73, 5.97, 50.44], [0.54, 1.8, 49.1], [3.36, 4.69, 49.1], [0.54, 7.26, 49.14], [-2.0, 4.69, 49.14], [4.62, 5.97, 47.7], [-0.73, 5.98, 47.74], [0.54, 10.14, 46.32], [3.35, 7.26, 46.32], [0.54, 4.68, 46.32], [-2.0, 7.26, 46.32], [-0.74, 8.7, 45.06], [-3.41, 5.97, 45.05], [4.62, 5.97, 45.05], [-0.74, 3.24, 45.06], [1.95, 5.97, 45.05], [-0.73, 5.97, 45.05], [0.54, 1.8, 43.79], [3.35, 4.68, 43.79], [0.54, 7.26, 43.79], [-2.0, 4.68, 43.79], [4.62, 5.97, 42.39], [-0.73, 5.97, 42.39], [0.54, 10.14, 41.0], [3.35, 7.26, 40.99], [0.54, 4.68, 41.0], [-2.0, 7.26, 40.99], [-0.74, 8.7, 39.73], [-3.41, 5.97, 39.73], [4.62, 5.97, 39.73], [-0.74, 3.24, 39.73], [1.95, 5.97, 39.73], [-0.73, 5.97, 39.73], [0.54, 1.8, 38.47], [3.35, 4.68, 38.47], [0.54, 7.26, 38.47], [-2.0, 4.68, 38.47], [4.62, 5.97, 37.07], [-0.73, 5.97, 37.07], [0.54, 10.14, 35.67], [3.35, 7.26, 35.67], [0.54, 4.68, 35.67], [-2.0, 7.26, 35.67], [-0.74, 8.7, 34.41], [-3.41, 5.97, 34.41], [4.62, 5.97, 34.41], [-0.74, 3.24, 34.41], [1.95, 5.97, 34.41], [-0.73, 5.97, 34.41], [0.54, 1.8, 33.14], [3.35, 4.68, 33.14], [0.54, 7.26, 33.14], [-2.0, 4.68, 33.14], [4.65, 5.95, 31.72], [-0.75, 6.0, 31.76], [0.56, 10.13, 30.29], [3.36, 7.2, 30.32], [0.54, 4.69, 30.4], [-2.02, 7.27, 30.36], [-0.76, 8.69, 29.06], [-3.4, 6.01, 29.03], [4.63, 5.96, 29.02], [-0.68, 3.22, 29.13], [1.96, 5.89, 29.04], [-0.74, 5.97, 29.15], [0.5, 1.79, 27.8], [3.42, 4.67, 27.76], [0.51, 7.19, 27.83], [-1.95, 4.63, 27.87], [-0.03, 5.14, 26.85]], "relaxed_positions_A": [[4.09, 4.95, 7.68], [-0.08, 7.68, 7.68], [-1.13, 6.46, 8.66], [-0.22, 9.19, 8.66], [0.07, 0.15, 9.66], [-1.41, 8.34, 9.66], [1.33, 3.52, 9.92], [-2.67, 6.24, 9.92], [1.42, 5.18, 10.94], [-2.76, 7.91, 10.95], [2.69, 4.19, 11.91], [1.33, 1.46, 11.91], [-1.36, 7.58, 12.3], [0.02, 10.31, 12.29], [-1.34, 9.29, 13.26], [0.0, 6.56, 13.26], [0.0, 8.29, 14.23], [-1.34, 5.56, 14.23], [-4.01, 6.25, 14.62], [2.68, 3.52, 14.62], [1.34, 2.52, 15.59], [2.68, 5.25, 15.59], [-2.68, 6.98, 16.56], [1.34, 4.25, 16.56], [4.01, 4.94, 16.95], [0.0, 7.67, 16.95], [-1.34, 6.67, 17.92], [0.0, 9.4, 17.92], [0.0, 5.67, 18.9], [-1.34, 8.4, 18.9], [1.34, 3.62, 19.28], [-2.68, 6.35, 19.28], [1.34, 5.35, 20.26], [-2.68, 8.08, 20.26], [2.69, 4.34, 21.23], [1.31, 1.62, 21.21], [-1.36, 7.73, 21.62], [0.01, 10.46, 21.62], [-1.28, 9.48, 22.58], [-0.05, 6.75, 22.59], [-0.03, 8.41, 23.62], [-1.28, 5.68, 23.65], [-4.02, 6.4, 23.85], [2.72, 3.64, 23.9], [1.52, 2.75, 24.85], [2.54, 5.55, 24.87], [-2.68, 7.08, 25.78], [1.21, 4.38, 25.71], [-1.26, 4.95, 7.68], [-0.08, 2.22, 7.68], [4.23, 6.46, 8.66], [-0.22, 3.73, 8.66], [0.07, 5.61, 9.66], [-1.41, 2.88, 9.66], [1.33, 8.97, 9.92], [2.68, 6.24, 9.92], [-3.93, 5.18, 10.94], [2.59, 7.91, 10.95], [-2.67, 4.19, 11.91], [1.33, 6.92, 11.91], [-1.36, 2.12, 12.3], [0.02, 4.85, 12.29], [-1.34, 3.83, 13.26], [0.0, 1.1, 13.26], [0.0, 2.83, 14.23], [4.01, 5.56, 14.23], [1.34, 6.25, 14.62], [-2.68, 3.52, 14.62], [1.34, 7.98, 15.59], [-2.68, 5.25, 15.59], [2.68, 6.98, 16.56], [-4.01, 4.25, 16.56], [-1.34, 4.94, 16.95], [0.0, 2.21, 16.95], [4.01, 6.67, 17.92], [0.0, 3.94, 17.92], [0.0, 0.21, 18.9], [-1.34, 2.94, 18.9], [1.34, 9.08, 19.28], [2.68, 6.35, 19.28], [-4.01, 5.35, 20.26], [2.68, 8.08, 20.26], [-2.65, 4.35, 21.21], [1.31, 7.08, 21.21], [-1.35, 2.27, 21.61], [0.0, 5.01, 21.61], [-1.28, 4.03, 22.58], [-0.06, 1.3, 22.57], [-0.04, 2.95, 23.6], [4.06, 5.68, 23.63], [1.36, 6.37, 23.83], [-2.67, 3.66, 23.84], [1.51, 8.26, 24.86], [-2.85, 5.51, 24.88], [2.69, 7.1, 25.77], [-4.03, 4.35, 25.77], [4.63, 5.96, 52.76], [0.57, 10.11, 51.59], [3.34, 7.28, 51.59], [0.53, 4.69, 51.62], [-1.98, 7.24, 51.62], [-0.76, 8.69, 50.34], [-3.39, 6.01, 50.34], [4.63, 5.97, 50.29], [-0.68, 3.24, 50.34], [1.95, 5.93, 50.34], [-0.72, 5.96, 50.4], [0.54, 1.79, 49.05], [3.36, 4.68, 49.06], [0.55, 7.25, 49.09], [-1.99, 4.68, 49.1], [4.63, 5.96, 47.65], [-0.72, 5.97, 47.69], [0.54, 10.13, 46.27], [3.36, 7.25, 46.27], [0.54, 4.67, 46.27], [-2.0, 7.25, 46.27], [-0.73, 8.69, 45.01], [-3.4, 5.96, 45.01], [4.63, 5.96, 45.01], [-0.73, 3.23, 45.01], [1.95, 5.96, 45.01], [-0.72, 5.96, 45.01], [0.54, 1.79, 43.74], [3.36, 4.67, 43.74], [0.54, 7.25, 43.74], [-1.99, 4.67, 43.74], [4.63, 5.96, 42.35], [-0.73, 5.96, 42.35], [0.54, 10.13, 40.95], [3.36, 7.25, 40.95], [0.54, 4.67, 40.95], [-2.0, 7.25, 40.95], [-0.73, 8.69, 39.69], [-3.4, 5.96, 39.68], [4.63, 5.96, 39.68], [-0.73, 3.23, 39.69], [1.95, 5.96, 39.68], [-0.72, 5.96, 39.68], [0.54, 1.79, 38.42], [3.36, 4.67, 38.42], [0.54, 7.25, 38.42], [-1.99, 4.67, 38.42], [4.63, 5.96, 37.02], [-0.73, 5.96, 37.02], [0.54, 10.13, 35.63], [3.36, 7.25, 35.63], [0.54, 4.67, 35.63], [-2.0, 7.25, 35.63], [-0.73, 8.69, 34.36], [-3.4, 5.96, 34.36], [4.63, 5.96, 34.36], [-0.73, 3.23, 34.36], [1.95, 5.96, 34.36], [-0.72, 5.96, 34.36], [0.54, 1.79, 33.1], [3.36, 4.67, 33.1], [0.54, 7.25, 33.1], [-1.99, 4.67, 33.1], [4.65, 5.94, 31.69], [-0.75, 5.99, 31.72], [0.57, 10.13, 30.26], [3.36, 7.21, 30.31], [0.55, 4.69, 30.38], [-2.02, 7.27, 30.31], [-0.75, 8.69, 29.02], [-3.4, 6.01, 29.0], [4.64, 5.96, 28.99], [-0.69, 3.22, 29.13], [1.97, 5.9, 29.04], [-0.73, 5.97, 29.11], [0.51, 1.82, 27.79], [3.4, 4.68, 27.74], [0.53, 7.2, 27.8], [-1.95, 4.62, 27.83], [-0.09, 5.21, 26.77]], "largest_force_eV_per_A": 0.013}, "notes_on_the_results": {"warnings": ["Cu₃VS₄'s bare levels, and so the dipole, are those of its partly filled plane, and may be far from a real surface's. So may the line-up, where the crystals hardly bond.", "Alone, the slab of Cu₃VS₄ has rearranged, moving an atom of Cu by 3.8 Å. Its bare levels are that slab's, and the work is measured against it.", "The joined cell is the search's own, and wasn't started again from the lower bare film, so it may not be the lowest. A lower one would have a higher work, and could have another line-up and dipole.", "The comparison with measurements had each search's own bare slabs and joined cell, so it doesn't test a work that is found this way."], "why_null": "Values of valence_offset_eV, conduction_offset_eV, interface_dipole_eV and alignment that aren't known to be sound are left out."}, "run_times": ["structure search with the learned potential PET-MAD and D3 (176 atoms): 345 s on 16 vCPUs (AMD EPYC).", "r²SCAN+rVV10 potentials and edges of a bulk crystal in our DFT code, 2 runs (6 to 8 atoms): 7 to 8 s each on 16 vCPUs (AMD EPYC, Intel Xeon).", "HSE06 band edges of a bulk crystal in our DFT code, 2 runs (6 to 8 atoms): 8 to 13 s each on 16 vCPUs (AMD EPYC).", "r²SCAN+rVV10 relaxation of a slab in our DFT code, 3 runs (80 to 176 atoms): 30 to 290 s each on 16 vCPUs (AMD EPYC).", "r²SCAN+rVV10 single point of a slab in our DFT code, 3 runs (80 to 176 atoms): 42 to 433 s each on 16 vCPUs (AMD EPYC).", "r²SCAN+rVV10 relaxation of the film that starts from the table's slab in our DFT code (80 atoms): 150 s on 16 vCPUs (Intel Xeon).", "r²SCAN+rVV10 single point of the film that starts from the table's slab in our DFT code (80 atoms): 189 s on 16 vCPUs (Intel Xeon).", "HSE06 band edges of TiO₂, at listed points and over the zone, in our DFT code (6 atoms): 12 s on 16 vCPUs (AMD EPYC).", "HSE06 band edges of Cu₃VS₄, at listed points and over the zone, in our DFT code (8 atoms): 15 s on 16 vCPUs (Intel Xeon)."]}